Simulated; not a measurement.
{"series": "Pairs of Sr on a site of Zr with a defect on a site of O in monoclinic ZrO2, at the charge -1", "what_changes": "the partner", "about": "These values are gathered from the members' own records, and the series may have further members that aren't given here. A pair of members is compared in the methods that have both. The methods disagree on it if two put it in opposite orders, each by more than any stated margin, and it's otherwise too close to tell if one is within that margin. Signs are counted likewise. A percentage is null where the mean size is within the margin. Agreement between methods doesn't show that they're right.", "quantities": [{"quantity": "the relaxation volume with the Fermi level tied to the valence band's edge, in Å³", "methods_and_checks": ["Plane-wave PAW DFT, from supercells' stresses, with each method on its own lattice. Against measurements, and as a share of their mean size, HSE06 missed the volumes of 12 dopants in Si, Ge, GaAs and diamond by 20% on average, the pressure shifts of 16 levels in Si, Ge, GaAs and InP by 19%, and the traceless dipoles of 6 defects in Si and diamond by 26%, with every clear sign right. Most of those levels' shifts are largely the band's own. No other host was checked, and so no oxide or nitride."], "members": [{"member": "C on a site of O", "HSE06": 16.0, "DD-r²SCAN": 17.7, "r²SCAN": 17.9}, {"member": "Cl on a site of O", "HSE06": 15.9, "DD-r²SCAN": 14.7, "r²SCAN": 15.2}, {"member": "F on a site of O", "HSE06": 12.6, "DD-r²SCAN": 13.4, "r²SCAN": 13.6}, {"member": "a vacancy of O", "HSE06": 7.8, "DD-r²SCAN": 8.2, "r²SCAN": 8.2}], "agreement": {"margin": 0.7, "all methods": {"on_each_member's_sign": {"agree": 4, "disagree": 0}, "on_each_pair's_order": {"agree": 5, "disagree": 0, "too_close_to_tell": 1}}, "DD-r²SCAN against HSE06": {"on_each_member's_sign": {"agree": 4, "disagree": 0}, "on_each_pair's_order": {"agree": 5, "disagree": 0, "too_close_to_tell": 1}, "mean_difference": 0.425, "mean_absolute_difference_as_percent_of_the_mean_size": 7.8, "mean_absolute_difference_in_changes_between_members_as_percent_of_their_mean_size": 32.6}, "r²SCAN against HSE06": {"on_each_member's_sign": {"agree": 4, "disagree": 0}, "on_each_pair's_order": {"agree": 5, "disagree": 0, "too_close_to_tell": 1}, "mean_difference": 0.65, "mean_absolute_difference_as_percent_of_the_mean_size": 7.6, "mean_absolute_difference_in_changes_between_members_as_percent_of_their_mean_size": 30.1}}}]}